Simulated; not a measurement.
{"material": "Pbca HfO₂(010) on Pnma Ca₂Ge(001)", "family": "junctions of semiconductors and insulators", "design": {"substrate": "Ca2Ge", "film": "HfO2 Pbca", "fit": 1}, "method": "One abrupt interface between two stoichiometric slabs in vacuum, at 0 K, with the film strained to the substrate. Indices are on the axes of each space group's standard setting. Each crystal was relaxed beforehand in r²SCAN+rVV10 in VASP. The learned potential PET-MAD ranked its faces and endings, and with D3 chose the arrangement, and but for magnetic metals and some other magnets set the film's thinning and inner displacements and each slab's far face, which DFT holds as they are. r²SCAN+rVV10 in our DFT code (PAW, 480 eV, dipole correction) relaxed up to 6 Å on each side of the interface, and the same atoms of each slab alone, for up to three pairs of endings. The values are those of the pair with the highest work of separation less the cost of its two cuts, which is the potential's less what the bare slabs gain in DFT. Band edges are those of the unstrained bulk crystals in HSE06, plus any spin–orbit shift from r²SCAN in VASP, lined up by the atoms' potentials in each slab's middle, and followed to the interface along any field there.", "check_against_measurements": {"summary": "The valence offsets were compared with published measurements on 103 pairs, whatever face was measured, and the conduction offsets on 40, many of them derived from measured gaps. They were 0.91 and 0.93 eV off (root mean square). Half of the valence offsets were within 0.38 eV, but 19 missed by over 1 eV, and the worst by 3.9 eV. Sorted afterwards, those with a face that is said to be made neutral by a partly filled plane, or with a warning of a field, did no better than predicting no change, and those with a gap of over 6 eV were about 1.2 eV off. The work and the dipole are unchecked. About a fifth of the library was added after this comparison: most of its magnets, ordered alloys and semimetals, every crystal of over 24 atoms, and those with Pr, Nd or a noble gas.", "properties": {"valence offset": {"bar": "missed, with a mean error in a change of 0.92 eV, against a bar of 0.35 and 1.76 for predicting no change", "least_change_taken_as_resolved": "0.95 eV"}, "conduction offset": {"bar": "missed, with a mean error in a change of 0.70 eV, against a bar of 0.35 and 1.42 for predicting no change", "least_change_taken_as_resolved": "0.95 eV"}}}, "warnings": ["Nothing tests how far the two crystals would react in time, or whether this interface could be grown. Other faces, endings or oxygen contents can give very different values."], "caution": "Some of these results are doubtful; see the notes after them.", "substrate": {"formula": "Ca2Ge", "space_group": "Pnma", "lattice_lengths_A": [7.615, 4.823, 8.999], "face": "(001)", "cells_in_the_ending": 1, "outer_planes_before_relaxing": "Ca, CaGe at 0.8 Å, CaGe at 2.4 Å", "on_the_relaxed_bare_face": "each element's outermost atom lies at a depth of 0.0 Å for Ca and 0.7 Å for Ge", "hse06_gap_eV": 0.69, "r2scan_rvv10_gap_without_spin_orbit_coupling_eV": 0.56, "spin_orbit_coupling_included": true, "bare_ionisation_energy_eV": 2.73, "bare_electron_affinity_eV": 2.03}, "film": {"formula": "HfO2", "space_group": "Pbca", "lattice_lengths_A": [5.037, 9.968, 5.214], "face": "(010)", "cells_in_the_ending": 1, "outer_planes_before_relaxing": "O₂, Hf₂ at 0.9 Å, O₂ at 1.8 Å, O₂ at 2.3 Å", "on_the_relaxed_bare_face": "each element's outermost atom lies at a depth of 0.0 Å for O and 0.9 Å for Hf", "note": "The lattice lengths are the unstrained crystal's, and the bare levels the strained film's.", "hse06_gap_eV": 6.01, "r2scan_rvv10_gap_without_spin_orbit_coupling_eV": 4.88, "spin_orbit_coupling_included": true, "bare_ionisation_energy_eV": 8.28, "bare_electron_affinity_eV": 2.27}, "fit": "3 cells of HfO₂(010) on 2 of Ca₂Ge(001), with [100] along [010], in 73.5 Å² and 204 atoms; the film is strained by −2.6% and −4.2% in the plane and +2.8% along its normal", "values": {"valence_offset_eV": -4.86, "conduction_offset_eV": 0.45, "work_of_separation_J_per_m2": 1.94, "shortest_distance_across_A": 2.13, "interface_dipole_eV": 0.68, "alignment": "straddling (type I), with the lower conduction edge in Ca₂Ge and the higher valence edge in Ca₂Ge"}, "standard_errors": {}, "definitions": {"valence_offset_eV": "The film's valence edge less the substrate's.", "conduction_offset_eV": "The film's conduction edge less the substrate's.", "work_of_separation_J_per_m2": "The energy to part the interface into two relaxed slabs, with the film still strained.", "shortest_distance_across_A": "The shortest distance between an atom of the substrate and one of the film.", "interface_dipole_eV": "How far joining raises the film's levels against the substrate's, from where a common vacuum level puts them."}, "search": ["the learned potential PET-MAD, with D3's dispersion, relaxed 32 placings, and has a work of separation of 2.10 J/m² for this one", "Ca₂Ge ends, before relaxing and in one cell of its face, in Ca, CaGe at 0.8 Å, CaGe at 2.4 Å", "HfO₂ ends, before relaxing and in one cell of its face, in O₂, Hf₂ at 0.9 Å, O₂ at 1.8 Å, O₂ at 2.3 Å"], "other_endings": [], "bonding": "shortest distance across 2.13 Å (O–Ca, the film's atom first); contacts within 1.17 times their covalent radii and 0.7 Å of both atoms' shortest: O–Ca 15.0 per nm² at 2.13–2.62 Å, Hf–Ge 6.8 per nm² at 2.88–3.21 Å", "structure": {"cell_A": [[4.823, 0.0, 0.0], [0.0, 15.231, 0.0], [0.0, 0.0, 56.0]], "symbols": "Ca Ge Ca Ca Ge Ca Ca Ge Ca Ca Ge Ca Ca Ge Ca Ca Ge Ca Ca Ge Ca Ca Ge Ca Ca Ge Ca Ca Ge Ca Ca Ge Ca Ca Ge Ca Ca Ge Ca Ca Ge Ca Ca Ge Ca Ca Ge Ca Ca Ge Ca Ca Ge Ca Ca Ge Ca Ca Ge Ca O O Hf Hf O O O O Hf Hf O O O O Hf Hf O O O O Hf Hf O O O O Hf Hf O O O O Hf Hf O O O O Hf Hf O O O O Hf Hf O O O O Hf Hf O O O O Hf Hf O O O O Hf Hf O O O O Hf Hf O O O O Hf Hf O O O O Hf Hf O O O O Hf Hf O O O O Hf Hf O O O O Hf Hf O O O O Hf Hf O O O O Hf Hf O O O O Hf Hf O O O O Hf Hf O O O O Hf Hf O O O O Hf Hf O O O O Hf Hf O O", "substrate_atoms": 60, "positions_from_the_learned_potential_A": [[3.62, 3.53, 6.95], [1.2, 1.95, 7.61], [1.2, 6.62, 7.61], [3.61, 1.08, 9.11], [3.61, 5.69, 9.23], [1.2, 3.7, 10.0], [1.21, 7.52, 11.28], [3.62, 1.93, 11.96], [3.62, 4.98, 12.2], [1.21, 2.63, 13.57], [1.21, 5.68, 13.81], [3.62, 0.14, 14.49], [3.62, 3.95, 15.78], [1.21, 1.88, 16.46], [1.21, 6.44, 16.7], [3.62, 1.17, 18.07], [3.62, 5.74, 18.31], [1.21, 3.67, 18.99], [1.21, 7.47, 20.28], [3.62, 1.93, 20.96], [3.62, 4.98, 21.2], [1.21, 2.63, 22.57], [1.21, 5.68, 22.81], [3.62, 0.19, 23.49], [3.6, 3.9, 24.97], [1.15, 1.76, 25.27], [1.54, 6.84, 27.42], [3.57, 0.79, 27.25], [3.51, 4.57, 28.42], [1.14, 2.74, 27.92], [3.62, 11.15, 6.95], [1.2, 9.57, 7.61], [1.2, 14.23, 7.61], [3.61, 8.7, 9.11], [3.61, 13.31, 9.23], [1.2, 11.32, 10.0], [1.21, 15.13, 11.28], [3.62, 9.55, 11.96], [3.62, 12.6, 12.2], [1.21, 10.25, 13.57], [1.21, 13.3, 13.81], [3.62, 7.76, 14.49], [3.62, 11.56, 15.78], [1.21, 9.49, 16.46], [1.21, 14.06, 16.7], [3.62, 8.79, 18.07], [3.62, 13.35, 18.31], [1.21, 11.28, 18.99], [1.21, 15.09, 20.28], [3.62, 9.55, 20.96], [3.62, 12.6, 21.2], [1.21, 10.25, 22.57], [1.21, 13.3, 22.81], [3.65, 7.72, 23.75], [3.6, 11.58, 24.61], [1.18, 9.38, 25.46], [1.2, 14.14, 25.56], [3.58, 9.7, 27.48], [3.6, 13.23, 27.14], [1.15, 11.74, 27.54], [4.37, 2.79, 49.05], [1.95, 4.08, 49.05], [3.67, 4.41, 48.1], [1.26, 2.45, 48.1], [2.52, 6.06, 47.19], [0.11, 5.87, 47.19], [2.59, 3.43, 46.66], [0.18, 3.43, 46.67], [1.36, 4.9, 45.74], [3.77, 7.04, 45.74], [0.81, 6.65, 44.81], [3.22, 5.29, 44.81], [3.23, 2.74, 43.92], [0.82, 4.12, 43.92], [3.78, 4.53, 42.99], [1.36, 2.33, 42.99], [0.13, 6.02, 42.02], [2.54, 5.92, 42.02], [0.15, 3.39, 41.57], [2.56, 3.48, 41.57], [1.32, 4.87, 40.6], [3.73, 7.07, 40.61], [1.86, 6.65, 39.68], [4.28, 5.29, 39.68], [4.28, 2.75, 38.79], [1.86, 4.11, 38.79], [3.73, 4.53, 37.87], [1.32, 2.33, 37.87], [2.56, 6.01, 36.9], [0.15, 5.93, 36.9], [2.54, 3.38, 36.45], [0.13, 3.48, 36.45], [1.36, 4.87, 35.48], [3.78, 7.07, 35.48], [0.81, 6.64, 34.54], [3.18, 5.31, 34.49], [3.22, 2.74, 33.65], [0.77, 4.09, 33.67], [3.76, 4.57, 32.74], [1.35, 2.35, 32.77], [0.13, 5.96, 31.82], [2.56, 6.03, 31.57], [0.17, 3.41, 31.28], [2.52, 3.54, 31.38], [1.26, 4.94, 30.36], [3.75, 7.18, 30.27], [2.73, 8.3, 28.94], [0.69, 6.67, 29.41], [4.37, 12.94, 49.05], [1.95, 14.23, 49.05], [3.67, 14.57, 48.1], [1.26, 12.6, 48.1], [2.52, 0.99, 47.19], [0.11, 0.8, 47.19], [2.59, 13.58, 46.66], [0.18, 13.58, 46.67], [1.36, 15.06, 45.74], [3.77, 1.96, 45.74], [0.81, 1.57, 44.81], [3.22, 0.21, 44.81], [3.23, 12.9, 43.92], [0.82, 14.27, 43.92], [3.78, 14.69, 42.99], [1.36, 12.48, 42.99], [0.13, 0.94, 42.02], [2.54, 0.84, 42.02], [0.15, 13.54, 41.57], [2.56, 13.63, 41.57], [1.32, 15.02, 40.6], [3.73, 2.0, 40.61], [1.86, 1.58, 39.68], [4.28, 0.21, 39.68], [4.28, 12.9, 38.79], [1.86, 14.27, 38.79], [3.73, 14.69, 37.87], [1.32, 12.48, 37.87], [2.56, 0.94, 36.9], [0.15, 0.85, 36.9], [2.54, 13.54, 36.45], [0.13, 13.63, 36.45], [1.36, 15.02, 35.48], [3.78, 1.99, 35.48], [0.8, 1.55, 34.53], [3.2, 0.21, 34.48], [3.23, 12.9, 33.59], [0.82, 14.27, 33.57], [3.78, 14.67, 32.69], [1.4, 12.49, 32.67], [0.13, 0.92, 31.69], [2.53, 0.9, 31.69], [0.19, 13.55, 31.13], [2.61, 13.65, 31.14], [1.31, 15.15, 30.3], [3.68, 2.09, 30.37], [2.36, 1.22, 29.12], [0.01, 0.99, 29.11], [4.37, 7.86, 49.05], [1.95, 9.15, 49.05], [3.67, 9.49, 48.1], [1.26, 7.52, 48.1], [2.52, 11.14, 47.19], [0.11, 10.95, 47.19], [2.59, 8.51, 46.66], [0.18, 8.51, 46.67], [1.36, 9.98, 45.74], [3.77, 12.11, 45.74], [0.81, 11.73, 44.81], [3.22, 10.37, 44.81], [3.23, 7.82, 43.92], [0.82, 9.2, 43.92], [3.78, 9.61, 42.99], [1.36, 7.4, 42.99], [0.13, 11.09, 42.02], [2.54, 11.0, 42.02], [0.15, 8.46, 41.57], [2.56, 8.55, 41.57], [1.32, 9.94, 40.6], [3.73, 12.15, 40.61], [1.86, 11.73, 39.68], [4.28, 10.36, 39.68], [4.28, 7.82, 38.79], [1.86, 9.19, 38.79], [3.73, 9.61, 37.87], [1.32, 7.4, 37.87], [2.56, 11.09, 36.9], [0.15, 11.0, 36.9], [2.54, 8.46, 36.45], [0.13, 8.55, 36.45], [1.36, 9.94, 35.48], [3.78, 12.15, 35.48], [0.8, 11.72, 34.47], [3.22, 10.39, 34.53], [3.25, 7.84, 33.69], [0.84, 9.18, 33.66], [3.85, 9.63, 32.78], [1.39, 7.39, 32.76], [0.25, 11.04, 31.66], [2.66, 11.05, 31.68], [0.18, 8.46, 31.3], [2.62, 8.56, 31.49], [1.5, 9.83, 30.34], [3.84, 12.05, 30.25], [2.42, 11.16, 29.16], [0.0, 10.53, 29.17]], "relaxed_positions_A": [[3.62, 3.53, 6.95], [1.2, 1.95, 7.61], [1.2, 6.62, 7.61], [3.61, 1.08, 9.11], [3.61, 5.69, 9.23], [1.2, 3.7, 10.0], [1.21, 7.52, 11.28], [3.62, 1.93, 11.96], [3.62, 4.98, 12.2], [1.21, 2.63, 13.57], [1.21, 5.68, 13.81], [3.62, 0.14, 14.49], [3.62, 3.95, 15.78], [1.21, 1.88, 16.46], [1.21, 6.44, 16.7], [3.62, 1.17, 18.07], [3.62, 5.74, 18.31], [1.21, 3.67, 18.99], [1.21, 7.47, 20.28], [3.62, 1.93, 20.96], [3.62, 4.98, 21.2], [1.21, 2.63, 22.57], [1.21, 5.68, 22.81], [3.63, 0.22, 23.42], [3.6, 3.97, 24.87], [1.18, 1.79, 25.29], [1.52, 6.91, 27.38], [3.59, 0.81, 27.2], [3.43, 4.59, 28.52], [1.13, 2.77, 27.9], [3.62, 11.15, 6.95], [1.2, 9.57, 7.61], [1.2, 14.23, 7.61], [3.61, 8.7, 9.11], [3.61, 13.31, 9.23], [1.2, 11.32, 10.0], [1.21, 15.13, 11.28], [3.62, 9.55, 11.96], [3.62, 12.6, 12.2], [1.21, 10.25, 13.57], [1.21, 13.3, 13.81], [3.62, 7.76, 14.49], [3.62, 11.56, 15.78], [1.21, 9.49, 16.46], [1.21, 14.06, 16.7], [3.62, 8.79, 18.07], [3.62, 13.35, 18.31], [1.21, 11.28, 18.99], [1.21, 15.09, 20.28], [3.62, 9.55, 20.96], [3.62, 12.6, 21.2], [1.21, 10.25, 22.57], [1.21, 13.3, 22.81], [3.64, 7.71, 23.7], [3.61, 11.59, 24.57], [1.15, 9.39, 25.49], [1.22, 14.18, 25.57], [3.57, 9.7, 27.42], [3.61, 13.23, 27.2], [1.14, 11.72, 27.49], [4.35, 2.8, 49.02], [1.94, 4.08, 49.01], [3.66, 4.42, 48.07], [1.24, 2.45, 48.07], [2.51, 6.07, 47.15], [0.09, 5.88, 47.15], [2.58, 3.44, 46.63], [0.16, 3.44, 46.63], [1.34, 4.91, 45.71], [3.76, 7.04, 45.71], [0.8, 6.66, 44.77], [3.21, 5.3, 44.77], [3.22, 2.75, 43.89], [0.81, 4.13, 43.89], [3.76, 4.54, 42.95], [1.35, 2.33, 42.95], [0.11, 6.02, 41.99], [2.53, 5.93, 41.99], [0.13, 3.39, 41.54], [2.54, 3.48, 41.54], [1.31, 4.87, 40.57], [3.72, 7.08, 40.57], [1.85, 6.66, 39.65], [4.26, 5.29, 39.65], [4.26, 2.76, 38.75], [1.85, 4.12, 38.75], [3.72, 4.54, 37.83], [1.31, 2.33, 37.83], [2.54, 6.02, 36.86], [0.13, 5.93, 36.86], [2.53, 3.39, 36.42], [0.11, 3.48, 36.42], [1.35, 4.87, 35.45], [3.76, 7.08, 35.45], [0.84, 6.67, 34.56], [3.21, 5.29, 34.52], [3.23, 2.73, 33.62], [0.78, 4.11, 33.66], [3.73, 4.58, 32.71], [1.32, 2.35, 32.74], [0.09, 5.98, 31.84], [2.52, 6.04, 31.61], [0.13, 3.43, 31.31], [2.47, 3.54, 31.4], [1.23, 4.96, 30.35], [3.71, 7.17, 30.25], [2.71, 8.35, 28.96], [0.68, 6.7, 29.42], [4.35, 12.95, 49.02], [1.94, 14.24, 49.01], [3.66, 14.58, 48.07], [1.24, 12.61, 48.07], [2.51, 0.99, 47.15], [0.09, 0.8, 47.15], [2.58, 13.59, 46.63], [0.16, 13.59, 46.63], [1.34, 15.06, 45.71], [3.76, 1.97, 45.71], [0.8, 1.58, 44.77], [3.21, 0.22, 44.77], [3.22, 12.91, 43.89], [0.81, 14.28, 43.89], [3.76, 14.7, 42.95], [1.35, 12.49, 42.95], [0.11, 0.95, 41.99], [2.53, 0.85, 41.99], [0.13, 13.55, 41.54], [2.54, 13.64, 41.54], [1.31, 15.03, 40.57], [3.72, 2.0, 40.57], [1.85, 1.58, 39.65], [4.26, 0.22, 39.65], [4.26, 12.91, 38.75], [1.85, 14.28, 38.75], [3.72, 14.7, 37.83], [1.31, 12.49, 37.83], [2.54, 0.94, 36.86], [0.13, 0.86, 36.86], [2.53, 13.55, 36.42], [0.11, 13.64, 36.42], [1.35, 15.03, 35.45], [3.76, 2.0, 35.45], [0.83, 1.59, 34.55], [3.23, 0.2, 34.49], [3.25, 12.9, 33.57], [0.82, 14.29, 33.57], [3.76, 14.67, 32.65], [1.39, 12.5, 32.62], [0.1, 0.94, 31.68], [2.5, 0.9, 31.67], [0.16, 13.57, 31.15], [2.58, 13.66, 31.15], [1.29, 15.17, 30.24], [3.65, 2.12, 30.35], [2.37, 1.21, 29.09], [0.01, 1.07, 29.11], [4.35, 7.87, 49.02], [1.94, 9.16, 49.01], [3.66, 9.5, 48.07], [1.24, 7.53, 48.07], [2.51, 11.15, 47.15], [0.09, 10.96, 47.15], [2.58, 8.52, 46.63], [0.16, 8.51, 46.63], [1.34, 9.99, 45.71], [3.76, 12.12, 45.71], [0.8, 11.73, 44.77], [3.21, 10.37, 44.77], [3.22, 7.83, 43.89], [0.81, 9.2, 43.89], [3.76, 9.62, 42.95], [1.35, 7.41, 42.95], [0.11, 11.1, 41.99], [2.53, 11.01, 41.99], [0.13, 8.47, 41.54], [2.54, 8.56, 41.54], [1.31, 9.95, 40.57], [3.72, 12.16, 40.57], [1.85, 11.74, 39.65], [4.26, 10.37, 39.65], [4.26, 7.83, 38.75], [1.85, 9.2, 38.75], [3.72, 9.62, 37.83], [1.31, 7.41, 37.83], [2.54, 11.1, 36.86], [0.13, 11.01, 36.86], [2.53, 8.47, 36.42], [0.11, 8.56, 36.42], [1.35, 9.95, 35.45], [3.76, 12.16, 35.45], [0.82, 11.75, 34.48], [3.24, 10.37, 34.55], [3.26, 7.83, 33.67], [0.85, 9.21, 33.64], [3.83, 9.65, 32.73], [1.35, 7.41, 32.73], [0.24, 11.07, 31.65], [2.64, 11.04, 31.67], [0.15, 8.47, 31.3], [2.6, 8.56, 31.49], [1.5, 9.81, 30.29], [3.83, 12.06, 30.18], [2.35, 11.21, 29.18], [-0.05, 10.51, 29.17]], "largest_force_eV_per_A": 0.013}, "notes_on_the_results": {"warnings": ["In the slab of HfO₂, the elements' potentials have shifted from the bulk's by amounts that differ by 0.31 eV, and their mean places its edges.", "The joined cell has rearranged, moving an atom of Ca in Ca₂Ge by 1.8 Å and an atom of O in HfO₂ by 1.9 Å, and another search could end elsewhere.", "The crystals have begun to react or mix, and the values include that. These atoms have lost at least half of their shortest bonds to their own crystal, and are bonded to the other: 1 Ca of Ca₂Ge (from Ge to O).", "Alone, the slab of HfO₂ has rearranged, moving an atom of O by 1.7 Å. Its bare levels are that slab's, and the work is measured against it."]}, "run_times": ["structure search with the learned potential PET-MAD and D3 (204 atoms): 416 s on 16 vCPUs (AMD EPYC).", "r²SCAN+rVV10 potentials and edges of a bulk crystal in our DFT code, 2 runs (12 to 24 atoms): 6 to 12 s each on 16 vCPUs (AMD EPYC, Intel Xeon).", "HSE06 band edges of a bulk crystal in our DFT code (12 atoms): 10 s on 16 vCPUs (AMD EPYC).", "HSE06 band edges of a bulk crystal in our DFT code (24 atoms): 25 s on 60 vCPUs (AMD EPYC).", "r²SCAN+rVV10 relaxation of a slab in our DFT code, 3 runs (60 to 204 atoms): 127 to 2,597 s each on 16 vCPUs (AMD EPYC, Intel Xeon).", "r²SCAN+rVV10 single point of a slab in our DFT code (204 atoms): 374 s on 60 vCPUs (Intel Xeon).", "r²SCAN+rVV10 single point of a slab in our DFT code, 2 runs (60 to 144 atoms): 58 to 357 s each on 16 vCPUs (AMD EPYC)."]}